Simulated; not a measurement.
{"property": "local vibrational modes of a defect", "host": "rutile SnO₂", "formula": "SnO2", "defect": "N on a site of O paired with Ta on a site of Sn", "symbol": "N_O–Ta_Sn", "charge": "0", "space_group_of_the_host": "P4_2/mnm", "series": ["Local modes of N on a site of O paired with another defect, in rutile SnO₂", "Local modes of N_O–Ta_Sn in rutile SnO₂, by charge", "Local modes of N_O–Ta_Sn(0) across hosts"], "method": "Every value is calculated by DFT, and not measured, in the plane-wave PAW program VASP 6.6.1, and is in the meta-GGA r²SCAN unless it's under another method's name. The cell has 72 sites, on the lattice of r²SCAN in our DFT code, with one mean-value k-point, a cutoff of 500 eV and the PAW files N_GW_new, O_GW_new, Sn_d and Ta_sv_GW. Each run began with a rough one in PBEsol. The form and spin that it starts from were the lowest at this charge in HSE06, in a search of many sites, shapes and spins in our DFT code, on an earlier build, in which this charge is stable for some Fermi levels. That leaves out states whose carrier spreads into the host's bands. Such a search misses a lower form in about 4% of cases. r²SCAN relaxed that start, and moved the light atom (N#1) by ±0.02 Å along three axes. The other force constants began as the perfect supercell's in r²SCAN, with guessed springs for new bonds. Those that a local mode needs were then calculated, by further moves along it, until at least 95% of it lay along calculated moves. That analysis is by our own code. To compare methods, the screened hybrid HSE06 and the GGAs PBEsol and RPBE were each set to relax the defect in that cell, and to move it there along the highest of those modes, up to three (only the highest of a degenerate set), allowing for a small change in their shape. All keep that one lattice. Each method's own would change its values. There is no dispersion term, spin–orbit coupling, temperature or zero-point expansion of the lattice.", "lab_check": "For modes of heavier atoms, r²SCAN passed a check against 45 measured lines in semiconductors, with none in an oxide. It found no mode for one. Its harmonic values of the rest were 2.0% off on average and 9% at worst, and its changes between defects in one host were 8% off, with the right sign in 269 of the 270 that were over 3%. HSE06 was about 2% off, and PBEsol and RPBE 3 to 4% too low. Over both H and heavier atoms, 45 isotope shifts were 4.6% off. Most of the measured lines were read in abstracts, reviews and tables, and no mode in a gap of the host's bands was among them.", "known_error": "In 95 defects in oxides, nitrides and other crystals with wide gaps, a cell of about twice this size changed local modes by 0.5% on average and 2.6% at most, but for one that relaxed otherwise. A 2×2×2 k-mesh changed those of about 120 defects by 0.2% on average and 3% at most. Harder PAW files at 950 eV changed 115 defects' modes by 0.5% on average and 7% at most. Moving every atom changed three defects' by at most 0.2%. A mode near a band's edge can count as local in one cell and not in another, and one can be missed if it's weakly localised, above all in a gap, or if it lies mostly on a displaced neighbour. Under 1,000 cm⁻¹ HSE06's values, which come from its forces, are now and then rough. ", "definitions": "A local mode here lies outside the perfect crystal's phonon bands (over 1% above their top, or in a gap and 2.5% clear of them), and has at least 30% of its kinetic energy on the light atoms and their neighbours. The defect's other atoms may have modes of their own, which are given apart, and only where they were calculated and lie over 2% above the bands. The point group is that of the atoms within about 3 Å of the defect, to 0.05 Å. Modes that it makes degenerate are given as one, at their mean, since the cell's shape and its k-points can split them, and can lower the point group too. Wavenumbers are harmonic unless they're called anharmonic, and are for each element's commonest isotope. Whether a mode shows in infrared absorption or Raman scattering isn't calculated. A light atom's force constants and own wavenumbers are with every other atom held, along its three principal axes, and aren't lines of a spectrum. Its quartiles are those of the wavenumbers among which its kinetic energy along that axis is shared once all atoms move. Inside the host's bands these are rough, since they rest mostly on the perfect crystal's force constants, and are no sharp lines. A small v is a vacancy.", "notes": ["The perfect host's force constants were calculated with the PAW file Sn_d_GW in place of Sn_d."], "structure_in_r²SCAN": {"shape": "One N lies on a 3-fold site of O, with 1 Ta at 1.89 Å, 2 Sn at 2.06 to 2.09 Å and 1 O at 2.63 Å. One Ta lies on a 6-fold site of Sn, with 1 N at 1.89 Å and 5 O at 2.01 to 2.15 Å. Those two atoms are 1.89 Å apart.", "point_group": "Cs", "atoms_Å": {"N#1": "0.000 0.000 0.000", "Ta#2": "-0.867 0.878 1.438", "Sn#3": "1.459 -1.447 -0.075", "Sn#4": "-0.881 0.895 -1.667", "O#5": "-1.847 1.873 -0.001"}, "largest_force_left_eV/Å": 0.003}, "electrons_in_r²SCAN": {"net_spin_μB": 0, "least_gap_within_one_spin_at_the_k_point_eV": 2.69, "energies_of_other_net_spins_above_it_unrelaxed_eV": {"2 μB": 2.85}}, "top_of_the_host's_phonon_bands_in_r²SCAN": "774 cm⁻¹, from the force constants of a perfect cell of 120 sites. Those lack the long-range field of the longest longitudinal optical waves, which may lie higher, or in a gap. Without that field a gap among the optical bands can also close, and a mode in it then isn't listed.", "local_modes": [{"r²SCAN_wavenumber_cm⁻¹": 904, "degeneracy": 1, "lies": "17% above the host's phonon bands", "shares_of_its_kinetic_energy": {"N#1": 0.79, "O#5": 0.06}, "moves_for_a_longest_of_1": {"N#1": "0.60 -0.60 -0.52", "O#5": "-0.17 0.17 -0.11"}, "changes_of_bonds_with_those_moves": {"N#1–Ta#2": 0.99, "N#1–Sn#3": -0.9, "N#1–Sn#4": 0.1}, "direction_of_N#1's_move": "58° from the c axis", "isotopes_in_r²SCAN": [{"change": "¹⁵N in place of ¹⁴N at N#1", "wavenumber_cm⁻¹": 880, "shift_cm⁻¹": -23.5}, {"change": "¹⁸O in place of ¹⁶O at O#5", "wavenumber_cm⁻¹": 901, "shift_cm⁻¹": -2.7}], "by_method_cm⁻¹": {"r²SCAN": 904, "HSE06": 910, "PBEsol": 883, "RPBE": 897}, "methods'_range_as_%_of_their_mean": 3.0}], "light_atoms_in_r²SCAN": [{"atom": "N#1", "neighbours_Å": {"Ta#2": 1.895, "Sn#3": 2.056, "Sn#4": 2.087}, "principal_axes": [{"axis": "-0.61 0.61 0.50", "force_constant_eV/Å²": 37.2, "own_wavenumber_cm⁻¹": 850, "quartiles_cm⁻¹": [900, 900, 900]}, {"axis": "0.36 -0.36 0.86", "force_constant_eV/Å²": 18.9, "own_wavenumber_cm⁻¹": 605, "quartiles_cm⁻¹": [540, 610, 670]}, {"axis": "0.71 0.71 0.00", "force_constant_eV/Å²": 6.37, "own_wavenumber_cm⁻¹": 352, "quartiles_cm⁻¹": [300, 330, 390]}]}], "bonds_by_method_Å": {"N#1–Ta#2": {"r²SCAN": 1.895, "HSE06": 1.887, "PBEsol": 1.902, "RPBE": 1.902}}, "host_crystal": {"primitive_cell_Å": ["0.0000 0.0000 3.2007", "4.7596 0.0000 0.0000", "0.0000 4.7596 0.0000"], "supercell_matrices": {"72 sites": [[-3, 0, 0], [1, -2, 0], [0, 1, 2]]}}, "run_times": ["r²SCAN relaxation, force constants and local modes, in VASP, in the small cell (72 atoms): 1,583 s on 16 vCPUs (AMD EPYC).", "HSE06 relaxation and displacements, in VASP, in the small cell (72 atoms): 1,894 s on 32 vCPUs (AMD EPYC).", "PBEsol relaxation and displacements, in VASP, in the small cell (72 atoms): 364 s on 16 vCPUs (AMD EPYC).", "RPBE relaxation and displacements, in VASP, in the small cell (72 atoms): 400 s on 16 vCPUs (AMD EPYC).", "r²SCAN single point at another spin, in VASP, in the small cell (72 atoms): 484 s on 16 vCPUs (Intel Xeon)."]}